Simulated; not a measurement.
{"series": "Local modes of H_i in wurtzite BeO, by charge", "what_changes": "the charge", "about": "These values are gathered from the members' own records, and the series may have further members that aren't given here. A pair of members is compared in the methods that have both. The methods disagree on it if two put it in opposite orders, each by more than any stated margin, and it's otherwise too close to tell if one is within that margin. Signs are counted likewise. A percentage is null where the mean size is within the margin. Agreement between methods doesn't show that they're right.", "quantities": [{"quantity": "the harmonic wavenumber of the highest local vibrational mode of the defect's light atoms and their neighbours, in cm⁻¹", "methods_and_checks": ["Plane-wave PAW DFT in VASP, by finite displacements, in cells of 64 to 224 sites. Each method relaxes the defect itself, on one fixed lattice. A mode counts as local only outside the host's phonon bands, so a defect with none may still vibrate faster than one whose mode lies in a gap between them. Another method's value is for the mode that is highest in r²SCAN, though it may not be that method's own highest. It's r²SCAN's value times their ratio, which may be from a smaller cell or fewer k-points. A small v is a vacancy. For modes of H, r²SCAN passed a check against 43 measured lines, mostly stretches, in Si, Ge, III–V and II–VI compounds and oxides. Taking the anharmonic fundamental where one is given, it was 3.3% off on average and 12% at worst, and its changes between defects in one host were 15% off, with the right sign in all 61 that were over 3%. Ten of those stretches have only a harmonic value, which was 5% too high on average. With the same anharmonic shifts, HSE06 was about 4% off (mostly too high), PBEsol 6% (mostly too low) and RPBE 3%."], "members": [{"member": "-1", "note": "In r²SCAN it lies 90% above the host's phonon bands. The light atom with the largest share is H (97%), which is nearest to Be at 1.43 Å and Be at 1.43 Å.", "r²SCAN": 2070.0, "HSE06": 2062.0, "PBEsol": 2004.0, "RPBE": 2033.0}, {"member": "+1", "note": "In r²SCAN it lies 255% above the host's phonon bands. The light atom with the largest share is H (95%), which is nearest to O at 0.96 Å.", "r²SCAN": 3873.0, "HSE06": 3935.0, "PBEsol": 3682.0, "RPBE": 3769.0}], "agreement": {"margin": 10.0, "all methods": {"on_each_member's_sign": {"agree": 2, "disagree": 0}, "on_each_pair's_order": {"agree": 1, "disagree": 0}}, "HSE06 against r²SCAN": {"on_each_member's_sign": {"agree": 2, "disagree": 0}, "on_each_pair's_order": {"agree": 1, "disagree": 0}, "mean_difference": 27.0, "mean_absolute_difference_as_percent_of_the_mean_size": 1.2, "mean_absolute_difference_in_changes_between_members_as_percent_of_their_mean_size": 3.9}, "PBEsol against r²SCAN": {"on_each_member's_sign": {"agree": 2, "disagree": 0}, "on_each_pair's_order": {"agree": 1, "disagree": 0}, "mean_difference": -128.0, "mean_absolute_difference_as_percent_of_the_mean_size": 4.3, "mean_absolute_difference_in_changes_between_members_as_percent_of_their_mean_size": 6.9}, "RPBE against r²SCAN": {"on_each_member's_sign": {"agree": 2, "disagree": 0}, "on_each_pair's_order": {"agree": 1, "disagree": 0}, "mean_difference": -70.5, "mean_absolute_difference_as_percent_of_the_mean_size": 2.4, "mean_absolute_difference_in_changes_between_members_as_percent_of_their_mean_size": 3.7}}}]}